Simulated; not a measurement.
{"material": "Pnma Ni₂Si(100) on Fd-3m Y₂Ti₂O₇(100)", "family": "metals on semiconductors and insulators", "design": {"substrate": "Y2Ti2O7", "film": "Ni2Si", "fit": 1}, "method": "One abrupt interface between two stoichiometric slabs in vacuum, at 0 K, with the film strained to the substrate. Indices are on the axes of each space group's standard setting. Each crystal was relaxed beforehand in r²SCAN+rVV10 in VASP. The learned potential PET-MAD ranked its faces and endings, and with D3 chose the arrangement, and but for magnetic metals and some other magnets set the film's thinning and inner displacements and each slab's far face, which DFT holds as they are. r²SCAN+rVV10 in our DFT code (PAW, 480 eV, dipole correction) relaxed up to 6 Å on each side of the interface, and the same atoms of each slab alone, for up to three pairs of endings. The values are those of the pair with the highest work of separation less the cost of its two cuts, which is the potential's less what the bare slabs gain in DFT. Band edges are those of the unstrained bulk crystals in HSE06, plus any spin–orbit shift from r²SCAN in VASP, lined up by the atoms' potentials in each slab's middle, and followed to the interface along any field there.", "check_against_measurements": {"summary": "The barriers were compared with published measurements on 249 pairs, whatever face was measured and with a pair's two barriers related by its measured gap, and were 0.45 eV off for electrons and 0.53 for holes (root mean square), with the largest misses on wide gaps. Their differences between two substrates under one metal beat predicting none, though for electrons only narrowly without the gaps of over 5 eV, but those between two metals on one substrate didn't: they were 0.44 eV off against 0.38, though 70% of those measured at 0.2 eV or more had the right sign. The works were compared with those of 62 pairs, mostly from liquid drops on ceramics or glass and then raised by 28% (the median by which the solid metals' calculated surface energies exceed their liquids' measured surface tensions), and were 0.76 J/m² too high on average, most of all on nitrides, SiC and diamond, and their differences were worse than predicting none (1.04 against 0.54 J/m²). The dipole is unchecked. Where two metals' barriers were calculated to differ by 0.65 eV or more, the measured difference was typically a third of that, so a ranking of metals is the calculation's, and may not hold in real contacts. The 25 electron barriers that were calculated at 0.6 eV or less, with 1.5 eV or more for holes, were 0.5 eV too low on average. About a fifth of the library was added after this comparison: most of its magnets, ordered alloys and semimetals, every crystal of over 24 atoms, and those with Pr, Nd or a noble gas. Eleven electron barriers with those metals, seven of them Cr's, were then 0.77 eV off, or 0.43 without Cr on BN, which was 2.2 eV too low. Three more were stopped unfinished.", "properties": {"electron barrier": {"bar": "missed, with an error in a change of substrate of 0.63 eV, against a bar of 0.40 and 1.31 for predicting no change", "least_change_taken_as_resolved": "0.65 eV"}, "hole barrier": {"bar": "missed, with an error in a change of substrate of 0.80 eV, against a bar of 0.40 and 1.71 for predicting no change", "least_change_taken_as_resolved": "0.8 eV"}}, "failed": {"a barrier's change between two metals on one substrate": "an error of 0.44 eV, against a bar of 0.40 and 0.38 for predicting no change", "work of separation": "an error in a change of 1.04 J/m², against a bar of 0.45 and 0.54 for predicting no change"}}, "known_limit": "Against measurements of liquid metals on crystals with a gap, this method's works of separation did worse than predicting no change. They are those of ideal, clean faces, and can be many times the measured ones, above all on diamond, SiC and nitrides. Our DFT code often warns that a k-mesh, which is shifted off Γ, lacks the crystal's symmetry. For 107 bulk crystals with that warning, the HSE06 gaps were within 0.1 eV of VASP's. Its effect on the slabs is untested.", "warnings": ["Nothing tests how far the two crystals would react in time, or whether this interface could be grown. Other faces, endings or oxygen contents can give very different values."], "caution": "Some of these results are doubtful; see the notes after them.", "substrate": {"formula": "Y2Ti2O7", "space_group": "Fd-3m", "lattice_lengths_A": [10.079, 10.079, 10.079], "face": "(100)", "cells_in_the_ending": 1, "outer_planes_before_relaxing": "O, YTi at 1.3 Å, O at 2.1 Å, O₄ at 2.5 Å (the cut goes through a plane of O₅, and leaves it partly filled, with O)", "on_the_relaxed_bare_face": "each element's outermost atom lies at a depth of 0.0 Å for O, 1.2 Å for Y and 1.2 Å for Ti", "hse06_gap_eV": 4.5, "r2scan_rvv10_gap_without_spin_orbit_coupling_eV": 3.29, "spin_orbit_coupling_included": true, "bare_ionisation_energy_eV": 7.14, "bare_electron_affinity_eV": 2.64}, "film": {"formula": "Ni2Si", "space_group": "Pnma", "lattice_lengths_A": [4.913, 3.698, 6.996], "face": "(100)", "cells_in_the_ending": 1, "outer_planes_before_relaxing": "Ni, NiSi at 0.7 Å, NiSi at 1.3 Å, Ni at 2.0 Å", "on_the_relaxed_bare_face": "each element's outermost atom lies at a depth of 0.0 Å for Ni and 0.6 Å for Si", "note": "The lattice lengths are the unstrained crystal's, and the bare levels the strained film's.", "bare_work_function_eV": 4.88}, "fit": "2 cells of Ni₂Si(100) on 1 of Y₂Ti₂O₇(100), with [001] along [011], in 50.8 Å² and 148 atoms; the film is strained by +1.9% and −3.6% in the plane and +1.4% along its normal", "values": {"electron_barrier_eV": 1.39, "hole_barrier_eV": 3.11, "work_of_separation_J_per_m2": 1.43, "shortest_distance_across_A": 1.66, "interface_dipole_eV": 0.85}, "standard_errors": {}, "definitions": {"electron_barrier_eV": "The substrate's conduction edge less the Fermi level.", "hole_barrier_eV": "The Fermi level less the substrate's valence edge.", "work_of_separation_J_per_m2": "The energy to part the interface into two relaxed slabs, with the film still strained.", "shortest_distance_across_A": "The shortest distance between an atom of the substrate and one of the film.", "interface_dipole_eV": "How far joining raises the film's levels against the substrate's, from where a common vacuum level puts them."}, "search": ["the learned potential PET-MAD, with D3's dispersion, relaxed 126 placings of 6 pairs of endings, and has a work of separation of 1.70 J/m² for this one", "Y₂Ti₂O₇ ends, before relaxing and in one cell of its face, in O, YTi at 1.3 Å, O at 2.1 Å, O₄ at 2.5 Å (the cut goes through a plane of O₅, and leaves it partly filled, with O)", "Ni₂Si ends, before relaxing and in one cell of its face, in Ni, NiSi at 0.7 Å, NiSi at 1.3 Å, Ni at 2.0 Å"], "other_endings": ["in the same DFT with Y₂Ti₂O₇ ending in O₂, YTi at 1.3 Å, O at 2.1 Å, O₃ at 2.5 Å (the cut goes through a plane of O₅, and leaves it partly filled, with O₂), which ranks 0.13 J/m² behind: electron barrier 0.42 eV, hole barrier 4.08 eV, dipole +0.03 eV and work of separation 1.42 J/m², with a bare ionisation energy of 8.94 eV for Y₂Ti₂O₇ and Si–O nearest across (its joined cell's furthest atom, of O, moved 0.81 Å; less sure, for charge in r²SCAN's own bands)", "in the same DFT with Ni₂Si ending in Ni, Ni at 0.4 Å, NiSi at 1.1 Å, NiSi at 1.7 Å, which ranks 0.17 J/m² behind: electron barrier 0.79 eV, hole barrier 3.71 eV, dipole +1.17 eV and work of separation 1.38 J/m², with a bare work function of 4.61 eV for Ni₂Si and Si–O nearest across (its joined cell's furthest atom, of Ni, moved 1.53 Å; less sure, for a rearranged joined cell)"], "bonding": "shortest distance across 1.66 Å (Si–O, the film's atom first); contacts within 1.17 times their covalent radii and 0.7 Å of both atoms' shortest: Si–O 2.0 per nm² at 1.66 Å, Ni–O 3.9 per nm² at 1.99–2.03 Å, Ni–Ti 2.0 per nm² at 2.88 Å, Si–Y 2.0 per nm² at 2.92 Å, Ni–Y 3.9 per nm² at 2.93–3.56 Å, Si–Ti 2.0 per nm² at 2.94 Å", "structure": {"cell_A": [[7.127, 0.0, 0.0], [0.0, 7.127, 0.0], [0.0, 0.0, 48.0]], "symbols": "O Y Ti O O O O O O Y Y Ti Ti O O O O O O O Y Y Ti Ti O O O O O O O Y Y Ti Ti O O O O O O O Y Y Ti Ti O O O O O O O Y Y Ti Ti O O O O O O O Y Y Ti Ti O O O O O O O Y Y Ti Ti O O O O O O Y Ti O Ni Ni Si Si Ni Ni Ni Ni Si Si Ni Ni Ni Ni Si Si Ni Ni Ni Ni Si Si Ni Ni Ni Ni Si Si Ni Ni Ni Ni Si Si Ni Ni Ni Ni Si Si Ni Ni Ni Ni Si Si Ni Ni Ni Ni Si Si Ni Ni Ni Ni Si Si Ni Ni", "substrate_atoms": 88, "positions_from_the_learned_potential_A": [[1.93, 5.84, 7.03], [2.17, 3.99, 8.28], [1.79, 7.1, 8.28], [0.15, 0.42, 8.89], [0.3, 3.69, 9.19], [2.77, 1.56, 8.76], [4.84, 6.04, 9.33], [2.01, 5.83, 9.56], [3.58, 3.69, 9.92], [6.82, 5.61, 10.16], [7.1, 2.03, 10.56], [3.46, 1.92, 10.55], [3.73, 5.54, 10.6], [3.56, 0.15, 11.46], [7.11, 0.08, 11.71], [5.07, 2.2, 11.54], [2.23, 5.06, 11.93], [5.13, 5.12, 11.78], [2.0, 2.16, 11.59], [7.12, 3.55, 12.35], [5.39, 0.02, 13.05], [1.77, 7.1, 12.99], [1.79, 3.69, 13.03], [5.38, 3.6, 13.06], [3.56, 3.56, 13.84], [3.56, -0.0, 14.29], [5.67, 5.02, 14.29], [1.46, 2.1, 14.29], [5.67, 2.1, 14.29], [1.46, 5.02, 14.29], [7.13, -0.0, 14.75], [3.56, 1.78, 15.55], [3.56, 5.35, 15.55], [-0.0, 5.35, 15.55], [-0.0, 1.78, 15.55], [-0.0, 3.56, 16.36], [3.56, 3.56, 16.81], [1.46, 5.67, 16.81], [5.67, 1.46, 16.81], [1.46, 1.46, 16.81], [5.67, 5.67, 16.81], [3.56, -0.0, 17.27], [1.78, 3.56, 18.07], [5.35, 3.56, 18.07], [5.35, -0.0, 18.07], [1.78, -0.0, 18.07], [0.0, 0.0, 18.88], [7.13, 3.56, 19.33], [2.1, 1.46, 19.33], [5.02, 5.67, 19.33], [2.1, 5.67, 19.33], [5.02, 1.46, 19.33], [3.56, 3.56, 19.79], [0.0, 5.35, 20.59], [0.0, 1.78, 20.59], [3.56, 1.78, 20.59], [3.56, 5.35, 20.59], [3.56, -0.0, 21.4], [0.0, 0.0, 21.85], [5.02, 2.1, 21.85], [2.1, 5.02, 21.85], [5.02, 5.02, 21.85], [2.1, 2.1, 21.85], [-0.0, 3.56, 22.31], [5.33, 0.11, 23.14], [1.82, 0.05, 23.1], [1.81, 3.55, 23.06], [5.35, 3.47, 23.07], [3.56, 3.58, 23.75], [3.55, 0.04, 24.42], [5.56, 5.08, 24.39], [1.55, 2.06, 24.46], [5.8, 2.13, 24.3], [1.51, 5.02, 24.5], [0.04, 7.09, 24.76], [3.24, 1.6, 26.04], [3.54, 5.16, 25.42], [7.0, 5.28, 25.43], [0.11, 1.7, 25.64], [7.1, 3.56, 26.18], [3.77, 3.56, 26.79], [5.63, 1.31, 26.8], [1.26, 1.4, 27.12], [6.16, 5.71, 27.08], [3.6, 6.69, 27.17], [5.62, 3.44, 27.8], [5.16, 7.04, 27.92], [4.37, 1.64, 28.85], [4.81, 6.97, 40.97], [2.24, 6.97, 40.34], [7.06, 6.97, 40.34], [3.58, 5.19, 40.25], [5.79, 5.19, 39.63], [1.08, 5.19, 39.16], [4.14, 6.97, 38.63], [6.65, 6.97, 38.02], [1.85, 6.97, 37.94], [5.37, 5.19, 37.4], [3.06, 5.19, 37.25], [0.58, 5.19, 36.65], [4.65, 6.97, 36.17], [2.15, 6.97, 35.61], [6.97, 6.97, 35.4], [3.41, 5.19, 35.0], [5.71, 5.19, 34.8], [1.09, 5.19, 34.21], [4.11, 6.98, 33.75], [6.61, 6.98, 33.16], [1.82, 6.97, 32.97], [5.39, 5.2, 32.5], [3.07, 5.18, 32.36], [0.55, 5.22, 31.78], [4.56, 6.96, 31.31], [2.19, 6.92, 30.7], [0.02, 6.96, 30.14], [3.46, 5.17, 29.99], [5.74, 5.25, 30.07], [1.13, 5.13, 29.39], [4.81, 3.41, 40.97], [2.24, 3.41, 40.34], [7.06, 3.41, 40.34], [3.58, 1.63, 40.25], [5.79, 1.62, 39.63], [1.08, 1.62, 39.16], [4.14, 3.41, 38.63], [6.65, 3.41, 38.02], [1.85, 3.41, 37.94], [5.37, 1.62, 37.4], [3.06, 1.62, 37.25], [0.58, 1.62, 36.65], [4.65, 3.41, 36.17], [2.15, 3.41, 35.61], [6.97, 3.41, 35.4], [3.41, 1.63, 35.0], [5.71, 1.62, 34.8], [1.1, 1.62, 34.19], [4.12, 3.4, 33.75], [6.62, 3.39, 33.14], [1.81, 3.41, 32.99], [5.37, 1.62, 32.49], [3.07, 1.63, 32.3], [0.56, 1.59, 31.67], [4.61, 3.43, 31.29], [2.18, 3.43, 30.74], [7.07, 3.42, 30.36], [3.16, 1.63, 29.98], [5.81, 1.59, 30.15], [1.06, 1.63, 29.08]], "relaxed_positions_A": [[1.93, 5.84, 7.03], [2.17, 3.99, 8.28], [1.79, 7.1, 8.28], [0.15, 0.42, 8.89], [0.3, 3.69, 9.19], [2.77, 1.56, 8.76], [4.84, 6.04, 9.33], [2.01, 5.83, 9.56], [3.58, 3.69, 9.92], [6.82, 5.61, 10.16], [7.1, 2.03, 10.56], [3.46, 1.92, 10.55], [3.73, 5.54, 10.6], [3.56, 0.15, 11.46], [7.11, 0.08, 11.71], [5.07, 2.2, 11.54], [2.23, 5.06, 11.93], [5.13, 5.12, 11.78], [2.0, 2.16, 11.59], [7.12, 3.55, 12.35], [5.39, 0.02, 13.05], [1.77, 7.1, 12.99], [1.79, 3.69, 13.03], [5.38, 3.6, 13.06], [3.56, 3.56, 13.84], [3.56, 0.0, 14.29], [5.67, 5.02, 14.29], [1.46, 2.1, 14.29], [5.67, 2.1, 14.29], [1.46, 5.02, 14.29], [7.13, 0.0, 14.75], [3.56, 1.78, 15.55], [3.56, 5.35, 15.55], [0.0, 5.35, 15.55], [0.0, 1.78, 15.55], [0.0, 3.56, 16.36], [3.56, 3.56, 16.81], [1.46, 5.67, 16.81], [5.67, 1.46, 16.81], [1.46, 1.46, 16.81], [5.67, 5.67, 16.81], [3.56, 0.0, 17.27], [1.78, 3.56, 18.07], [5.35, 3.56, 18.07], [5.35, 0.0, 18.07], [1.78, 0.0, 18.07], [0.0, 0.0, 18.88], [7.13, 3.56, 19.33], [2.1, 1.46, 19.33], [5.02, 5.67, 19.33], [2.1, 5.67, 19.33], [5.02, 1.46, 19.33], [3.56, 3.56, 19.79], [0.0, 5.35, 20.59], [0.0, 1.78, 20.59], [3.56, 1.78, 20.59], [3.56, 5.35, 20.59], [3.56, 0.0, 21.4], [0.0, 0.0, 21.85], [5.02, 2.1, 21.85], [2.1, 5.02, 21.85], [5.02, 5.02, 21.85], [2.1, 2.1, 21.85], [0.0, 3.56, 22.31], [5.34, 0.13, 23.16], [1.82, 0.05, 23.11], [1.82, 3.55, 23.09], [5.36, 3.48, 23.08], [3.56, 3.6, 23.73], [3.56, 0.05, 24.43], [5.59, 5.08, 24.35], [1.55, 2.07, 24.46], [5.79, 2.13, 24.3], [1.52, 5.02, 24.5], [0.05, 7.09, 24.76], [3.21, 1.59, 26.09], [3.57, 5.18, 25.45], [7.0, 5.29, 25.44], [0.1, 1.71, 25.66], [7.08, 3.57, 26.17], [3.77, 3.55, 26.76], [5.61, 1.29, 26.79], [1.21, 1.42, 27.14], [6.0, 5.69, 27.0], [3.53, 6.7, 27.2], [5.59, 3.43, 27.81], [5.11, 7.05, 27.94], [4.29, 1.64, 28.82], [4.78, 6.96, 41.07], [2.21, 6.97, 40.43], [7.02, 6.97, 40.43], [3.54, 5.19, 40.34], [5.76, 5.18, 39.72], [1.04, 5.18, 39.25], [4.1, 6.97, 38.72], [6.61, 6.96, 38.11], [1.81, 6.97, 38.03], [5.34, 5.18, 37.49], [3.02, 5.18, 37.34], [0.54, 5.18, 36.75], [4.61, 6.96, 36.27], [2.11, 6.97, 35.7], [6.93, 6.97, 35.5], [3.37, 5.18, 35.1], [5.68, 5.18, 34.89], [1.09, 5.18, 34.28], [4.03, 6.98, 33.82], [6.55, 6.97, 33.27], [1.73, 6.97, 32.98], [5.34, 5.2, 32.57], [3.01, 5.17, 32.44], [0.47, 5.21, 31.84], [4.53, 6.95, 31.36], [2.14, 6.93, 30.75], [-0.01, 6.96, 30.08], [3.4, 5.16, 30.08], [5.7, 5.24, 30.1], [1.14, 5.11, 29.44], [4.78, 3.4, 41.07], [2.21, 3.4, 40.43], [7.02, 3.4, 40.43], [3.54, 1.62, 40.34], [5.76, 1.62, 39.72], [1.04, 1.62, 39.25], [4.1, 3.4, 38.72], [6.61, 3.4, 38.11], [1.81, 3.4, 38.03], [5.34, 1.62, 37.49], [3.02, 1.62, 37.34], [0.54, 1.62, 36.75], [4.61, 3.4, 36.27], [2.11, 3.4, 35.7], [6.93, 3.4, 35.5], [3.37, 1.62, 35.1], [5.68, 1.62, 34.89], [1.09, 1.62, 34.26], [4.04, 3.39, 33.82], [6.55, 3.4, 33.24], [1.72, 3.39, 33.0], [5.34, 1.61, 32.55], [3.03, 1.62, 32.36], [0.49, 1.58, 31.75], [4.61, 3.43, 31.34], [2.16, 3.41, 30.79], [7.04, 3.41, 30.34], [3.14, 1.62, 30.01], [5.75, 1.57, 30.17], [1.02, 1.65, 29.14]], "largest_force_eV_per_A": 0.023}, "notes_on_the_results": {"warnings": ["Y₂Ti₂O₇'s bare levels, and so the dipole, are those of its partly filled plane, and may be far from a real surface's. So may the line-up, where the crystals hardly bond."]}, "run_times": ["structure search with the learned potential PET-MAD and D3 (148 atoms): 731 s on 16 vCPUs (AMD EPYC).", "r²SCAN+rVV10 potentials and edges of a bulk crystal in our DFT code (22 atoms): 8 s on 16 vCPUs (AMD EPYC).", "HSE06 band edges of a bulk crystal in our DFT code (22 atoms): 8 s on 60 vCPUs (AMD EPYC).", "r²SCAN+rVV10 relaxation of a slab in our DFT code, 7 runs (60 to 148 atoms): 42 to 414 s each on 16 vCPUs (AMD EPYC, Intel Xeon).", "r²SCAN+rVV10 single point of a slab in our DFT code, 3 runs (148 atoms): 226 to 796 s each on 60 vCPUs (AMD EPYC, Intel Xeon).", "r²SCAN+rVV10 single point of a slab in our DFT code, 4 runs (60 to 88 atoms): 131 to 319 s each on 16 vCPUs (Intel Xeon)."]}